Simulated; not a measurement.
{"formula": "InMo4Se8", "space_group": "F-43m", "property": "magnetic ground state among collinear orders", "method": {"name": "r²SCAN", "program": "dft", "known_error": "On insulators without a U in our tests, it told rightly whether a magnet has a net moment or is an antiferromagnet in 124 of 135, missed measured ordered moments by 0.4 μB on average, and gave an order to 9 of 22 that really have none. Its competing phases and elements may have used any of our builds. Put on one zero, their energies agreed within 0.13 meV per atom in nine of ten, but about one magnetic run in fifty ended in another state."}, "notes": ["The moments are spins alone, and a site's is that within a sphere whose radius is about 0.4 of its atom's shortest bond."], "caution": "Some of these results are doubtful; see the notes after them.", "structure": {"cell": {"a": 10.394}, "sites": [["In", "4a", 0, 0, 0], ["Mo", "16e", 0.4011, 0.4011, 0.4011], ["Se", "16e", 0.1411, 0.1411, 0.1411], ["Se", "16e", 0.6335, 0.6335, 0.6335]], "relaxed_in": "r²SCAN", "starting_structure": "a guess, made by putting other elements into another crystal's structure, and relaxing or resizing it with learned potentials"}, "values": {"magnetic_order": "ferromagnetic", "kind_of_order_is_decided_in_this_method": false, "net_moment_μB_per_formula_unit": 1.0, "magnetisation_T": 0.042, "site_moments_μB": {"Mo": [0.21, 0.18]}, "list_of_orders_from_another_structure_or_filling": [{"order": "parallel spins", "energy_meV_per_magnetic_atom": 0}, {"order": "spins opposed in 3/5 of the Mo–Mo pairs at 4.43 Å", "energy_meV_per_magnetic_atom": 0.5}, {"order": "spins opposed in 4/5 of the Mo–Mo pairs at 4.43 Å", "energy_meV_per_magnetic_atom": 1.6}]}, "ground_state": {"method": "r²SCAN", "program": "dft", "energy_above_hull_meV_per_atom": 36}, "notes_on_the_results": {"notes": ["By their coarse meshes of k-points, the list's energies can be several meV off.", "The runs in the list of orders had another structure, spin state or filling of the orbitals than the ground state, so their energies don't measure the coupling of its spins.", "The magnetic order is undecided, since the lowest states are too close to rank with confidence. One of them has opposed spins and no net moment, and the values are for another.", "This is the lowest state found from 22 collinear starts. The list's distances and energies, per Mo, are from rougher runs with fewer k-points, on one structure close to the final one. With the two compared states relaxed and with the full k-points, the best other state lies 0.5 meV per Mo higher.", "Parallel spins gain 31 meV per Mo on leaving the crystal's symmetry, under which the electrons share a degenerate level's orbitals equally. That comes from filling some of those orbitals rather than others, together with the distortion, and mostly from the filling if the atoms hardly move.", "A distortion to a lower symmetry strains the crystal by up to 1.0% and shifts atoms by up to 0.05 Å, which is averaged out in the structure that is given. Before that averaging, half of Mo has 6 Se at 2.47 to 2.80 Å and half has 6 Se (2 at 2.46, 1 at 2.47 and 3 at 2.76 Å).", "In r²SCAN, a gap as narrow as this crystal's is often half the real one, or less."]}}